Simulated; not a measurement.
{"formula": "Cm(OH)2Br", "space_group": "P2_1/m", "property": "magnetic ground state among collinear orders", "method": {"name": "r²SCAN", "program": "dft", "known_error": "On compounds of Ce, Yb and the actinides in our tests, it told rightly whether a magnet has a net moment or is an antiferromagnet in 29 of 41, and gave moments to 30 of 43 that have no magnetic order."}, "notes": ["The moments are spins alone, and a site's is that within a sphere whose radius is about 0.4 of its atom's shortest bond.", "The values with spin–orbit coupling rest on a further run, with no atom moved and the spins started along c. All the others leave it out.", "Nearly all the compounds of Cm from which the hull is built are copies of like elements' compounds, so a missing competing phase is likelier than usual.", "The gap in r²SCAN is typically 20 to 30% too narrow, by our tests.", "With spin–orbit coupling a gap in r²SCAN is usually too narrow, so it needn't be nearer the real one than the gap without."], "caution": "Some of these results are doubtful; see the notes after them.", "values": {"magnetic_order": "antiferromagnetic", "kind_of_order_is_decided_in_this_method": true, "net_moment_μB_per_formula_unit": 0.0, "site_moments_μB": {"Cm": [6.48, -6.48]}, "with_spin_orbit": {"sizes_of_spin_moments_μB": {"Cm": 6.31}}, "without_it_on_the_same_k_points": {"sizes_of_spin_moments_μB": {"Cm": 6.48}}, "list_of_orders": [{"order": "the ground state's order (spins opposed in all of the Cm–Cm pairs at 3.89 Å, half at 4.00 Å, none at 6.27 Å and all at 7.06 Å)", "energy_meV_per_magnetic_atom": -4.0}, {"order": "spins opposed in all of the Cm–Cm pairs at 3.89 Å, half at 4.00 Å, none at 6.27 Å and none at 7.06 Å", "energy_meV_per_magnetic_atom": -4.0}, {"order": "spins opposed in all of the Cm–Cm pairs at 3.89 Å, half at 4.00 Å, all at 6.27 Å and all at 7.06 Å", "energy_meV_per_magnetic_atom": -3.9}, {"order": "spins opposed in all of the Cm–Cm pairs at 3.89 Å, half at 4.00 Å, all at 6.27 Å and none at 7.06 Å", "energy_meV_per_magnetic_atom": -3.9}, {"order": "parallel spins", "energy_meV_per_magnetic_atom": 0}]}, "structure": {"cell": {"a": 6.273, "b": 3.889, "c": 7.059, "beta": 111.71}, "sites": [["Cm", "2e", 0.195, 0.25, 0.3761], ["O", "2e", 0.0681, 0.25, 0.6573], ["O", "2e", 0.6038, 0.25, 0.4242], ["H", "2e", 0.1861, 0.25, 0.7925], ["H", "2e", 0.6137, 0.25, 0.2908], ["Br", "2e", 0.7342, 0.25, 0.9398]], "relaxed_in": "r²SCAN", "starting_structure": "a guess, made by putting other elements into another crystal's structure, with its cell estimated from like compounds, by learned potentials and a fit to DFT's volumes"}, "ground_state": {"method": "r²SCAN", "program": "dft", "energy_above_hull_meV_per_atom": 0}, "notes_on_the_results": {"notes": ["By their coarse meshes of k-points, the list's energies can be several meV off.", "Spins are opposed in all of the Cm–Cm pairs at 3.89 Å and in half at 4.00 Å.", "This is the lowest state found from 12 collinear starts. The list's distances and energies, per Cm, are from rougher runs with fewer k-points, on the structure relaxed from parallel spins. With the two compared states relaxed and with the full k-points, this state lies 4.0 meV per Cm below parallel spins. The list leaves out further states, from −2.7 up."]}}